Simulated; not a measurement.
{"material": "amorphous C₅₈H₃₀Si₁₂ at 1.740 g/cm³", "nominal_atomic_percent": {"C": 58.0, "H": 30.0, "Si": 12.0}, "how_its_cells_were_made": "Learned potentials (NEPs) cooled 6 melts of about 126 atoms (starting temperature 3800 K) at 8.3 K/ps, at the stated density. Of several coolings of each, the amorphous one of lowest energy was annealed by the learned potential PET-MAD. The amorphous ones were 1 from NEP89. VASP, in r²SCAN+rVV10 without spin, then relaxed each glass's atoms at 0 K. Springs hindered gas molecules from forming while it was hot. The density is an input. So fast a quench leaves far more dangling bonds than a real film has, and the composition may really crystallise or unmix.", "caution": "Some of these results are doubtful; see the notes after them.", "no_result": "Its thermal conductivity was to be calculated by the theory of Allen and Feldman, in r²SCAN+rVV10 by our DFT code. Our mean needs 3 amorphous cells with a value, and it had 1.", "notes_on_the_results": {"caution": ["Some or all of this glass's cells have partly unmixed, into domains about as wide as a cell. So the values can depend on the cell's size, and needn't be a uniform glass's."], "remarks": ["5 of the 6 melts ended with crystallites or stacked layers, and are left out."]}, "run_times": ["r²SCAN+rVV10 relaxation, perturbation theory and Allen–Feldman sums in our DFT code (126 atoms): 668 s on 16 vCPUs (AMD EPYC)."]}